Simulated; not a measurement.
{"formula": "NiV2Te5", "space_group": "Cmcm", "property": "Bader charges", "method": {"name": "r²SCAN+rVV10, with Bader's analysis of the density", "program": "our DFT code", "known_error": "In our tests on over 100 crystals, our DFT code's and VASP's mean charges of an element differed by 0.01 e in the median, and by about 0.3 e at most, in perchlorates, where our DFT code's match a calculation with all the electrons."}, "notes": ["Sites are numbered by element in the order of the structure's list, and are given only where an element's atoms differ by 0.05 e or more.", "A Bader charge is not an oxidation state: in a salt it's usually smaller, and in an alloy it also counts how the atoms share the space.", "Our own script averages the atoms' charges, and gives any maximum of the density on a bond between two like atoms of a non-metal or metalloid to those atoms.", "Electrons between the atoms, as in an electride, count as an atom's unless the density has a maximum there.", "The values leave out spin–orbit coupling.", "The remaining notes are on the crystal's structure and ground state.", "r²SCAN+rVV10 can give a metal moments that are too large, or that the real one lacks, and can choose the wrong order."], "values": {"mean_charges_e": {"Ni": -0.1, "V": 1.14, "Te": -0.44}, "charges_of_unlike_sites_e": {"Te1": -0.36, "Te2": -0.36, "Te3": -0.55}, "mean_basin_volumes_Å3": {"Ni": 13.5, "V": 11.1, "Te": 33.4}}, "structure": {"cell": {"a": 3.562, "b": 13.835, "c": 16.454}, "sites": [["Ni", "4c", 0, 0.2089, 0.25], ["V", "8f", 0, 0.2758, 0.6124], ["Te", "4c", 0, 0.8322, 0.25], ["Te", "8f", 0, 0.0847, 0.143], ["Te", "8f", 0, 0.3514, 0.0434]], "relaxed_in": "r²SCAN+rVV10", "starting_structure": "a guess, made by putting other elements into a known structure and scaling its cell"}, "ground_state": {"method": "r²SCAN+rVV10", "program": "our DFT code", "energy_above_hull_meV_per_atom": 93, "magnetic_order": "antiferromagnetic"}, "run_times": {"this_property": ["Our DFT code, r²SCAN+rVV10 single point with Bader charges (16 atoms, 324 k-points, spin-polarised): 3.4 min on 16 vCPUs (Intel Xeon)."]}}